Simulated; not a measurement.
{"reaction": "HfCl4 + HBr → HfBrCl3 + HCl", "what": "Protolysis in the gas: the Br of HBr takes the place of Cl on Hf, and that leaves with its H.", "about": "One reaction of two uncharged molecules in the gas. The first is a precursor for atomic layer or chemical vapour deposition, a fragment of one or the product of its earlier exchanges, and the other a co-reactant, etchant, by-product or radical that it may meet. Such reactions run where doses overlap, and are only analogues of those on a surface. The reaction was listed by rule, so the same pair may react faster in another way, and its molecules may never have been made. Each is taken as a monomer, though some, such as BH3 and many of Al's, dimerise. Formulas show which atoms are joined, and no multiple bonds.", "method": {"program": "PySCF 2.15.1, in Gaussian basis sets with density fitting. Elements beyond Kr have scalar-relativistic core potentials, and lighter ones no relativity.", "search": "The learned potential OrbMol-v2 searched each molecule's shapes, conformers and spins. It sought the path from random guesses with the bonds half made, and by drawing the free molecules together, and followed each saddle down on both sides. Isomers of one complex are taken to interconvert freely.", "structures": "The lowest few forms of each molecule and the lowest path's saddles were relaxed in ωB97X-D3(BJ), in def2-TZVP with def2-SVP on C and H. So were that path's intermediates, and the reactants' complex and the deepest one where the potential binds them by over 34 kJ/mol, in one whole spin. That functional also gave the harmonic vibrations (by finite differences), the dipoles, the Mayer bond orders and the Hirshfeld charges, whose free atoms are spherical, spin-restricted Hartree–Fock ones.", "energies": "Single points on those structures in def2-TZVPD, with no counterpoise correction. ωB97M-V is the main method, and each molecule has the spin that is lowest in it. Open shells are unrestricted, and so is a singlet saddle, pair's complex or molecule with a partly filled d shell, where ωB97X-D3(BJ) finds that lower. Those states were tested for stability only in that functional, from which the others start. The d⁰ molecules of Cr, Ru and Os were tested too, unless a doubt says otherwise, but are taken as open shells only where all four functionals prefer that by 8 kJ/mol or more, since exact exchange favours it. Other singlet molecules are restricted and untested. r²SCAN has no exact exchange, and usually puts barriers too low. Spin–orbit coupling is left out, but for the levels of free O, OH and halogen atoms, which are from separate first-order PBE0 runs in our DFT code.", "CCSD(T)": "On restricted Hartree–Fock orbitals with a frozen core, in def2-TZVPP, plus MP2's change on going to def2-QZVPP. It isn't extrapolated to a complete basis. Transition metals' outer s and p shells, and the d shells of Ga to Br and In to I, are correlated in these valence bases with no counterpoise correction, which overbinds their saddles and complexes (by up to 26 kJ/mol, or 39%, in a few tests in MP2).", "thermal_terms": "Ideal gases at 1 bar, of rigid rotors with unscaled harmonic vibrations, each in one conformer. The entropy of modes under about 100 cm⁻¹ is damped by Grimme's formula. All the methods share these terms.", "rates": "Transition-state theory from the free reactants over each saddle, with Eckart's tunnelling. That is in series with their meeting, as hard spheres 5 Å across, and with the products' parting, by detailed balance with such a meeting (or for a single product, with its falling apart at kT/h). They're forward rates, in the limit of high pressure, with any complex in a steady state. An error of 10 kJ/mol changes one eightfold at 300 °C. The shared entropies' error can be tenfold too, and isn't in the spread."}, "known_errors": ["Against measurements on small molecules, ωB97M-V missed three of our five marks. Its reaction enthalpies are off by 7 kJ/mol on average (8%) in 27 cases with no transition metal, which passed, and by 20 (24%) in 14 with one, which missed. Its 16 rates of abstraction are off threefold on average, which passed. Its 12 other rates are off twentyfold, and their changes between like cases by 106%, which missed. The worst are its only two of transition metals: Ti(NMe2)4 with NH3 is ten million times too slow, for no known reason, and Fe(CO)4 with H2, which changes spin, 20,000 times too fast. Its 20 activation energies are off by 7 kJ/mol (42%), which missed. In that order CCSD(T), which lacks that Ti case, is off by 6%, 16%, elevenfold, eightfold and 21%. Four more cases have no calculated rate. Nearly all the rates are of silanes and germanes, and none is of Mo, W, Ru, Rh or Ir, nor of an exchange between centres, a silylation, an addition to an oxo or a transfer of O.", "In 47 random cases with a rate, most of them small, a separate search from other random starts gave one over ten times higher in 1 (2%), by 300,000 times, and over ten times lower in 2.", "DFT refines only the potential's lowest saddle for a stage, unless that fails. "], "molecules": {"HfCl4": {"spin": "singlet", "reacting_bonds": ["Hf–Cl 2.31 Å, order 1.17"], "charges_e": ["Hf +0.66"], "dipole_D": 0.0, "symmetry_number": 12}, "HBr": {"spin": "singlet", "reacting_bonds": ["H–Br 1.42 Å, order 0.99"], "dipole_D": 0.95, "symmetry_number": 1}, "HfBrCl3": {"spin": "singlet", "reacting_bonds": ["Hf–Br 2.46 Å, order 1.16"], "charges_e": ["Hf +0.62"], "dipole_D": 0.1, "symmetry_number": 3}, "HCl": {"spin": "singlet", "reacting_bonds": ["H–Cl 1.28 Å, order 0.99"], "dipole_D": 1.26, "symmetry_number": 1}}, "reaction_enthalpy_at_298_K_kJ_mol": {"ωB97M-V": 2.5, "PW6B95-D3(BJ)": 0.9, "PBE0-D3(BJ)": 0.5, "r²SCAN-D4": 2.6, "CCSD(T)": -0.5, "range": "3.1 kJ/mol, of values near zero", "signs": "too near zero to tell"}, "of_which_zero_point_kJ_mol": 0.8, "reaction_entropy_at_298_K_J_mol_K": 8.6, "ωB97M-V_reaction_free_energy_at_1_bar_kJ_mol": {"100 °C": -0.6, "200 °C": -1.2, "300 °C": -1.8, "400 °C": -2.4}, "paths": [{"whole_spin": "singlet", "tries": 192, "path": "The lowest found. A lower one may exist.", "stages": [{"saddle_between": "the reactants' complex and the products' complex, by descents in DFT", "imaginary_mode_cm-1": "353i", "enthalpy_over_the_free_reactants_at_298_K_kJ_mol": {"ωB97M-V": 26.2, "PW6B95-D3(BJ)": 20.9, "PBE0-D3(BJ)": 10.9, "r²SCAN-D4": 8.3, "CCSD(T)": 23.7, "range": "17.9 kJ/mol, 99% of their mean size", "signs": "agree"}, "of_which_zero_point_kJ_mol": -2.4, "entropy_at_298_K_J_mol_K": -133.0, "parting": ["Hf–Cl 2.55 Å, order 0.63", "H–Br 1.69 Å, order 0.46"], "forming": ["Hf–Br 2.73 Å, order 0.58", "H–Cl 1.55 Å, order 0.46"], "charge_on_the_first_reactants_atoms_e": -0.02, "structure_Å": "Hf 0.00 0.00 0.00; Cl 0.55 0.78 2.10; Cl -2.28 0.47 -0.05; Cl -0.08 -2.31 -0.02; Cl 0.16 1.50 -2.06; Br 2.60 -0.01 -0.82; H 1.58 0.95 -1.76"}]}], "rates": {"°C": [100, 200, 300, 400], "log10_rate_constant_cm3_per_molecule_and_s": {"ωB97M-V": [-17.0, -16.1, -15.4, -15.0], "PW6B95-D3(BJ)": [-16.3, -15.5, -15.0, -14.5], "PBE0-D3(BJ)": [-14.9, -14.4, -14.0, -13.8], "r²SCAN-D4": [-14.5, -14.1, -13.8, -13.6], "CCSD(T)": [-16.7, -15.8, -15.2, -14.8], "range": [2.5, 2.0, 1.6, 1.4]}, "ωB97M-V_log10_chance_per_collision": [-7.4, -6.6, -6.0, -5.5], "ωB97M-V_limited_at_300_°C_by": "a saddle", "ωB97M-V_tunnelling_factor_at_the_highest_saddle": [1.1, 1.1, 1.0, 1.0]}, "run_times": ["search over shapes, conformers and spins, with the learned potential OrbMol-v2, 4 runs (2 to 5 atoms): 10 to 20 s each on 4 vCPUs (AMD EPYC).", "ωB97X-D3(BJ) relaxations and vibrations, and single points in four functionals, in PySCF, 2 runs (5 atoms): 181 to 183 s each on 8 vCPUs (AMD EPYC).", "ωB97X-D3(BJ) relaxations and vibrations, and single points in four functionals, in PySCF, 2 runs (2 atoms): 8 to 10 s each on 4 vCPUs (AMD EPYC).", "search for a reaction's path, with the learned potential OrbMol-v2, 2 runs (7 atoms): 159 to 298 s each on 16 vCPUs (AMD EPYC).", "ωB97X-D3(BJ) saddle search and vibrations, and single points in four functionals, in PySCF (7 atoms): 4,312 s on 8 vCPUs (AMD EPYC).", "CCSD(T) in a triple-zeta basis, and MP2 in that and a quadruple-zeta one, in PySCF (7 atoms): 1,224 s on 16 vCPUs (AMD EPYC).", "CCSD(T) in a triple-zeta basis, and MP2 in that and a quadruple-zeta one, in PySCF, 2 runs (5 atoms): 256 to 619 s each on 8 vCPUs (AMD EPYC, Intel Xeon).", "CCSD(T) in a triple-zeta basis, and MP2 in that and a quadruple-zeta one, in PySCF, 2 runs (2 atoms): 4 to 6 s each on 4 vCPUs (AMD EPYC)."]}